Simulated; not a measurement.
{"series": "Adsorption of OHx on GaN(0001), with three Cl for every four top Ga atoms", "what_changes": "the number of H", "about": "These values are gathered from the members' own records, and the series may have further members that aren't given here. A pair of members is compared in the methods that have both. The methods disagree on it if two put it in opposite orders, each by more than any stated margin, and it's otherwise too close to tell if one is within that margin. Signs are counted likewise. A percentage is null where the mean size is within the margin. Agreement between methods doesn't show that they're right.", "quantities": [{"quantity": "adsorption energy, in eV", "methods_and_checks": ["Plane-wave PAW DFT, with one adsorbate in a periodic slab's cell. A learned potential proposed the poses, r²SCAN+rVV10 relaxed the best, and the other functionals took its lowest structure, which they relaxed again on metals and left as it was elsewhere, so another form may be lower in them. Each value is for the lowest structure found in which the adsorbate stays whole, counted from the clean slab and the free adsorbate, and is negative for binding. A member that reacted in every start, or in effect in its lowest structure, is missing. Reactions weren't searched for and no barrier was calculated, so a member with no remark on a lower product may be only metastable too. Members can also differ in their cell, as each one's coverage shows, and unlike surfaces in their slab's thickness and in how fully they're ended."], "members": [{"member": "O", "note": "1.0 per nm²; O bonded to the surface's Cl at 1.66 Å, with 1 Ga–Cl bond of the slab opened; its class is unchecked against measurements", "r²SCAN+rVV10": -2.51, "rev-vdW-DF2": -2.81, "RPBE-D3": -2.44, "HSE06-D3": -2.29, "ωB97M-V": -2.41}, {"member": "OH", "note": "1.0 per nm²; O bonded to the surface's Ga at 1.89 Å, hydrogen-bonded; the search also met a lower product of a reaction, at -1.83 eV in r²SCAN+rVV10; its class is unchecked against measurements", "r²SCAN+rVV10": -1.59, "rev-vdW-DF2": -1.72, "RPBE-D3": -1.51, "HSE06-D3": -1.29, "ωB97M-V": -1.2}, {"member": "H2O", "note": "1.0 per nm²; O bonded to the surface's Ga at 1.93 Å, hydrogen-bonded; its class is unchecked against measurements; its own record has a doubt", "r²SCAN+rVV10": -1.04, "rev-vdW-DF2": -0.79, "RPBE-D3": -0.69, "HSE06-D3": -1.01, "ωB97M-V": -1.01}], "agreement": {"margin": 0.05, "all methods": {"on_each_member's_sign": {"agree": 3, "disagree": 0}, "on_each_pair's_order": {"agree": 3, "disagree": 0}}, "rev-vdW-DF2 against r²SCAN+rVV10": {"on_each_member's_sign": {"agree": 3, "disagree": 0}, "on_each_pair's_order": {"agree": 3, "disagree": 0}, "mean_difference": -0.06, "mean_absolute_difference_as_percent_of_the_mean_size": 13.2, "mean_absolute_difference_in_changes_between_members_as_percent_of_their_mean_size": 37.4}, "RPBE-D3 against r²SCAN+rVV10": {"on_each_member's_sign": {"agree": 3, "disagree": 0}, "on_each_pair's_order": {"agree": 3, "disagree": 0}, "mean_difference": 0.167, "mean_absolute_difference_as_percent_of_the_mean_size": 9.7, "mean_absolute_difference_in_changes_between_members_as_percent_of_their_mean_size": 19.0}, "HSE06-D3 against r²SCAN+rVV10": {"on_each_member's_sign": {"agree": 3, "disagree": 0}, "on_each_pair's_order": {"agree": 3, "disagree": 0}, "mean_difference": 0.183, "mean_absolute_difference_as_percent_of_the_mean_size": 10.7, "mean_absolute_difference_in_changes_between_members_as_percent_of_their_mean_size": 18.4}, "ωB97M-V against r²SCAN+rVV10": {"on_each_member's_sign": {"agree": 3, "disagree": 0}, "on_each_pair's_order": {"agree": 3, "disagree": 0}, "mean_difference": 0.173, "mean_absolute_difference_as_percent_of_the_mean_size": 10.1, "mean_absolute_difference_in_changes_between_members_as_percent_of_their_mean_size": 24.5}}}]}